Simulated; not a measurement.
{"formula": "NaGdSiS4", "space_group": "P2_1", "property": "refractive index and optical absorption", "method": {"name": "r²SCAN by independent particles, moved to HSE06's gap, without excitons, local fields, phonons or spin–orbit coupling", "program": "dft", "known_error": "We have no test on magnets, and in our tests on 54 other crystals with direct gaps over 1.2 eV, it missed the refractive index measured below the gap by 3% on average."}, "notes": ["In a magnet one shift for all transitions is crude, and those within an ion's own shell, which colour many such crystals, are missing. r²SCAN misplaces the f levels of Gd, so the transitions from or to them are unreliable.", "The onsets share the error of HSE06's gap. In our tests on 150 semiconductors to which it gave 1 to 4 eV, HSE06 missed the measured gap by 0.3 eV on average, and was up to about 1 eV too narrow in ionic ones.", "Coordinates of k are in the reciprocal axes of the conventional cell.", "The remaining notes are on the crystal's structure and ground state.", "The gap in r²SCAN is typically 20 to 30% too narrow, by our tests.", "r²SCAN can choose the wrong magnetic order, or give one to a crystal that really has none."], "caution": "The crystal's structure or ground state is in some doubt; see the notes after the results.", "values": {"refractive_index_at_long_wavelengths": 2.18, "electronic_permittivity": 4.74, "refractive_index_at_589_nm": 2.26, "refractive_index_at_589_nm_by_polarisation": {"perpendicular to the ab plane": 2.21, "along b": 2.25, "along a": 2.31}, "birefringence_at_long_wavelengths": 0.084, "birefringence_at_589_nm": 0.1, "abbe_number": 21, "onset_of_direct_absorption_at_1_per_μm_eV": 3.87, "onset_above_band_gap_eV": 0.14, "onset_of_direct_absorption_at_10_per_μm_eV": 4.47, "direct_absorption_at_589_nm_per_μm": 0, "efficiency_of_an_ideal_solar_cell_0.5_μm_thick_by_direct_absorption_percent": 0.1}, "structure": {"cell": {"a": 6.42, "b": 6.627, "c": 7.852, "beta": 106.25}, "sites": [["Na", "2a", 0.2367, 0, 0.4377], ["Gd", "2a", 0.2749, 0.9751, 0.9471], ["Si", "2a", 0.2687, 0.4387, 0.1898], ["S", "2a", 0.0654, 0.4221, 0.3561], ["S", "2a", 0.0841, 0.3888, 0.9223], ["S", "2a", 0.4641, 0.7038, 0.2258], ["S", "2a", 0.4888, 0.7102, 0.7556]], "relaxed_in": "r²SCAN", "starting_structure": "a guess, made by putting other elements into another crystal's structure, and relaxing or resizing it with learned potentials"}, "ground_state": {"method": "r²SCAN", "program": "dft", "energy_above_hull_meV_per_atom": 0, "magnetic_order": "antiferromagnetic", "kind_of_order_is_decided_in_this_method": false}, "notes_on_the_results": {"notes": ["Every transition is moved up by 0.90 eV, which makes the least direct gap 3.82 eV, as in HSE06. The band gap in HSE06 is 3.73 eV, and without phonons nothing is absorbed between the two.", "The transition across r²SCAN's least direct gap, at the zone-boundary point k = (0.5, 0, −0.5), is weak: its Kane energy 2|p|²/m is 0.06 eV, as a mean over polarisations. That is summed over the 2 transitions within about 0.03 eV of the lowest. The first transition at that point whose mean Kane energy is 1 eV or more lies 1.54 eV higher.", "Some polarisation reaches 1 per μm at 3.83 eV, and at 3.95 eV all of them do, a spread of 0.12 eV. The first polarisation lies along b and the last nearly perpendicular to the ab plane, 90° apart.", "Up to 11 eV, the mean ε₂, smoothed by 0.1 eV, has a peak of 8.1 at 8.1 eV.", "The remaining notes are on the crystal's structure and ground state.", "The magnetic order is undecided, since the lowest states are too close to rank with confidence.", "The gap depends on the order: in r²SCAN and on the same k-points, another state, with a net moment of 7.0 μB per formula unit, has a gap that is 0.06 eV narrower."]}, "run_times": {"this_property": ["HSE06 single point with band energies (14 atoms, 24 k-points, bands at 6 k-points, spin-polarised): 98 s on 16 vCPUs (Intel Xeon).", "r²SCAN single point with independent-particle optics (14 atoms, 120 k-points, 60-point k-mesh for the optics, 139 bands, k·p interpolation between the k-points, spin-polarised): 2.8 min on 16 vCPUs (Intel Xeon).", "r²SCAN single point with independent-particle optics (14 atoms, 120 k-points, 1 k-point for the optics, 52 empty bands, spin-polarised): 2.4 min on 16 vCPUs (Intel Xeon).", "Together these used 1.8 vCPU-hours."]}}